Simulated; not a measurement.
{"formula": "GdAg6O8Cl", "space_group": "Fm-3m", "property": "plasma frequency and Fermi velocity", "method": {"name": "r²SCAN", "program": "The DFT code and BoltzTraP2 26.3.1", "known_error": "In our tests on 28 metals, its plasma frequencies missed the measured ones by 13% in the median and were mostly too high, most of all in the magnets Fe and FeSn, at 1.7 and 2.6 times the measured."}, "notes": ["BoltzTraP2 interpolated the bands from 84 irreducible k-points. The sums over the Fermi surface are at 300 K, without spin–orbit coupling. The plasma frequency is Drude's, unscreened. All electrons are taken to have one mean free path λ, which isn't calculated. Correlations that make electrons heavier are left out.", "These are the figures of the magnetic order that is given, and can change much with that order.", "The remaining notes are on the crystal's structure and ground state.", "Without a U, r²SCAN can turn an insulating oxide or halide with moments into a metal.", "r²SCAN can choose the wrong magnetic order in a metal."], "caution": "The crystal's structure or ground state is in some doubt; see the notes after the results.", "structure": {"cell": {"a": 9.927}, "sites": [["Ag", "24d", 0, 0.25, 0.25], ["Gd", "4a", 0, 0, 0], ["Cl", "4b", 0.5, 0.5, 0.5], ["O", "32f", 0.1403, 0.1403, 0.1403]], "relaxed_in": "r²SCAN", "starting_structure": "a guess, made by putting other elements into another crystal's structure, and relaxing or resizing it with learned potentials"}, "values": {"plasma_frequency_eV": 2.22, "rms_fermi_velocity_1e5_m_per_s": 2.2, "resistivity_times_mean_free_path_1e-16_ohm_m2": 23.2, "spin_polarisation_of_current_percent": 14}, "ground_state": {"method": "r²SCAN", "program": "dft", "energy_above_hull_meV_per_atom": 0, "magnetic_order": "ferromagnetic", "kind_of_order_is_decided_in_this_method": false}, "notes_on_the_results": {"notes": ["The mean plasma frequency is 1.68 eV for the majority spin and 1.46 eV for the minority spin, which add in squares. In these sums the two spins have 0.28 and 0.32 states per eV and atom, with root-mean-square velocities of 2.41 and 1.99 × 10⁵ m/s. With one relaxation time, the current's spin polarisation is 14%, in favour of the majority spin.", "The remaining notes are on the crystal's structure and ground state.", "The magnetic order is undecided, since the lowest states are too close to rank with confidence."]}, "run_times": {"this_property": ["r²SCAN single point with band energies, 5 runs (16 atoms, 8×8×8 k-mesh, spin-polarised): from 10 s (bands at 20 k-points) to 2.9 min (bands at 320 k-points) on 16 vCPUs, summing to 4.8 min.", "BoltzTraP2, band interpolation and Boltzmann transport, 3 runs (16 atoms, 10 bands): from 3 s (20 irreducible k-points) to 3 s (84 irreducible k-points) on 4 vCPUs (AMD EPYC), summing to 9 s.", "Together these used 77 vCPU-minutes."]}}